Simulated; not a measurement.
{"formula": "Zn2PtO4", "space_group": "P4_322", "property": "lattice thermal conductivity", "of": {"temperature_K": 300}, "method": {"name": "the phonons' Boltzmann equation with three-phonon, four-phonon and isotope scattering, and wave-like tunnelling between branches, on forces from r²SCAN", "program": "The DFT code, phono3py 4.13 and FourPhonon 1.3, with our own scripts for the force constants", "known_error": "In our test of r²SCAN near 300 K on 44 crystals that are bonded in three dimensions, it lay typically 13% above single crystals' measured values and 50% above polycrystals', and one in ten was off by a factor of 2."}, "notes": ["The conductivity is a mean over directions, for the perfect lattice as it is at 0 K, whether or not that survives to this temperature.", "The force constants were fitted to the forces in 50 randomly displaced supercells, with Born charges found by perturbation theory with r²SCAN.", "The strongest bonds set the cubic forces' share, which says little of a loosely held atom.", "The carriers' medians are weighted by the heat that each mode carries, and that of the free path needn't be the product of the other two. These medians follow whichever modes still carry the heat, so more scattering can raise them.", "Branches are counted from the lowest at each wavevector.", "The phonons' mesh has 245 wavevectors, and a listed mode's share of the heat is that of all its equivalent wavevectors together. The modes nearest Γ also stand for the longer waves that the mesh misses, so their shares, and those of the lowest frequencies, depend on the mesh.", "Tunnelling between branches is in the conductivity, and is left out of the shares of the heat and of the medians.", "The crystal is taken as perfectly ordered, and any mixing of its elements on one kind of site, as in a solid solution, would usually lower the conductivity, and greatly if their masses differ widely.", "An element's sites are numbered in the order in which the structure lists them.", "Wavevectors q are in the reciprocal axes of the conventional cell.", "The values leave out spin–orbit coupling.", "The remaining notes are on the crystal's structure and ground state.", "The gap of an oxide of Zn, Cd, In or tetravalent Sn in r²SCAN is often half the real one."], "values": {"conductivity_W_per_m_K": 20, "conductivity_by_axis_W_per_m_K": {"a": 19, "b": 19, "c": 22}, "isotopically_pure_conductivity_W_per_m_K": 20, "conductivity_in_100_nm_grains_W_per_m_K": 6.6, "conductivity_by_axis_within_one_100_nm_grain_W_per_m_K": {"a": 6.2, "b": 6.2, "c": 7.2}, "frequency_below_which_heat_is_carried_in_100_nm_grains_cm-1": {"50%": 67, "90%": 129}, "percent_of_heat_by_the_lowest_three_branches_in_100_nm_grains": 70, "lattice_thermal_diffusivity_mm2_per_s": 7.0, "isochoric_heat_capacity_MJ_per_m3_K": 2.86, "heat_carriers": {"median_free_path_nm": 250, "median_speed_km_per_s": 2.8, "median_lifetime_ps": 71, "percent_of_heat_capacity_that_carries_half_the_heat": 0.4}, "frequency_below_which_heat_is_carried_cm-1": {"50%": 46, "90%": 88}, "percent_of_heat_by_frequency_cm-1": {"0 to 20": 3, "20 to 40": 33, "40 to 60": 30, "60 to 80": 19, "80 to 100": 9, "100 to 120": 2, "over 120": 4}, "percent_of_heat_by_branch": {"1": 27, "2": 37, "3": 23, "4": 5, "5": 4, "6": 0, "7 to 84": 4}, "modes_that_carry_the_most_heat": [{"branch": 2, "at": "q = (1/7, 0, 0)", "equivalent_wavevectors": 4, "frequency_cm-1": 23, "speed_km_per_s": 2.9, "lifetime_ps": 430, "percent_of_heat": 7.2}, {"branch": 3, "at": "q = (1/7, 0, 0)", "equivalent_wavevectors": 4, "frequency_cm-1": 43, "speed_km_per_s": 5.4, "lifetime_ps": 110, "percent_of_heat": 6.4}, {"branch": 3, "at": "q = (1/7, 0, 1/5)", "equivalent_wavevectors": 8, "frequency_cm-1": 62, "speed_km_per_s": 5.3, "lifetime_ps": 54, "percent_of_heat": 5.3}, {"branch": 2, "at": "q = (1/7, 0, 1/5)", "equivalent_wavevectors": 8, "frequency_cm-1": 30, "speed_km_per_s": 2.6, "lifetime_ps": 170, "percent_of_heat": 4.2}, {"branch": 1, "at": "q = (0, 0, 1/5)", "equivalent_wavevectors": 2, "frequency_cm-1": 22, "speed_km_per_s": 2.9, "lifetime_ps": 450, "percent_of_heat": 3.9}, {"branch": 1, "at": "q = (1/7, 0, 1/5)", "equivalent_wavevectors": 8, "frequency_cm-1": 27, "speed_km_per_s": 2.5, "lifetime_ps": 160, "percent_of_heat": 3.5}, {"branch": 1, "at": "q = (1/7, 0, 0)", "equivalent_wavevectors": 4, "frequency_cm-1": 20, "speed_km_per_s": 2.6, "lifetime_ps": 260, "percent_of_heat": 3.5}, {"branch": 2, "at": "q = (1/7, 1/7, 1/5)", "equivalent_wavevectors": 8, "frequency_cm-1": 38, "speed_km_per_s": 2.8, "lifetime_ps": 120, "percent_of_heat": 3.0}], "heat_capacity_weighted_anharmonic_linewidth_percent_of_frequency": 1.5, "cubic_forces_at_classical_thermal_displacements_percent_of_harmonic": 15, "four_phonon_percent_of_heat_carrying_phonons_scattering": 5, "tunnelling_percent_of_conductivity": 2}, "structure": {"cell": {"a": 6.051, "c": 8.512}, "sites": [["Zn", "4a", 0, 0.2298, 0], ["Zn", "4c", 0.2529, 0.2529, 0.625], ["Pt", "4b", 0.5, 0.2449, 0], ["O", "8d", 0.0148, 0.2609, 0.2442], ["O", "8d", 0.2554, 0.4775, 0.013]], "relaxed_in": "r²SCAN", "starting_structure": "a guess, made by putting other elements into another crystal's structure, and relaxing or resizing it with learned potentials"}, "ground_state": {"method": "r²SCAN", "program": "dft", "energy_above_hull_meV_per_atom": 0, "magnetic_order": "none"}, "notes_on_the_results": {"notes": ["The conductivity would be 5% higher without four-phonon scattering, and unchanged in the relaxation-time approximation.", "Our own correction for the longest sound waves, which phono3py's mesh samples poorly, gives 20% of the conductivity.", "The grains' walls are taken to scatter every phonon. The conductivity in grains includes 0.35 W/(m K) of tunnelling, which was calculated again with the walls' scattering added to the modes' widths. The values by axis within one grain include tunnelling.", "By the fitted force constants, the lowest optical mode at Γ is 96 cm⁻¹, moving the atoms mostly perpendicular to c, with 48% of its kinetic energy on Pt, 41% on Zn (31% on Zn2) and 11% on O; and the lowest mode of the waves that double the cell, at Z, is 56 cm⁻¹, moving the atoms mostly perpendicular to c, with 51% of its kinetic energy on Pt, 34% on Zn (19% on Zn2 and 15% on Zn1) and 15% on O. A mode can be low because its atoms are heavy, so these shares needn't show which atom is held most loosely.", "A separate calculation of its harmonic spectrum, by frozen waves, found no imaginary mode at its own wavevectors."]}, "run_times": {"this_property": ["Drawing of randomly displaced supercells: 3 s on 4 vCPUs (Intel Xeon).", "r²SCAN single point, 54 runs: from 5 s (84 atoms, 4 k-points) to 43 s (112 atoms, 4 k-points) on 16 vCPUs, summing to 14 min.", "r²SCAN DFPT permittivity and Born charges with their ground state (28 atoms, 64 k-points, further k-points of its own for the field's response): 24 s on 16 vCPUs (AMD EPYC).", "phono3py and FourPhonon, phonon Boltzmann transport with three-phonon scattering and randomly sampled four-phonon processes, after a fit of force constants to given forces (28 atoms, 245 three-phonon q-points): 6.3 min on 16 vCPUs (AMD EPYC).", "Together these used 5.5 vCPU-hours."]}}